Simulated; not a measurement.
{"material": "amorphous Si₄₉Y₄₂Ti₉ oxynitride with 14% N", "family": "silicate, aluminate and oxynitride glasses", "design": {"Al": 0, "Mg": 0, "Sr": 0, "La": 0, "Y": 42, "Sc": 0, "Ta": 0, "Ti": 9, "nitrogen": 14}, "nominal_atomic_percent": {"Si": 18.33, "Y": 15.71, "Ti": 3.37, "O": 53.83, "N": 8.76}, "method": "One small cell of this glass, which a learned potential quenched from the melt. r²SCAN in the DFT code relaxed the atoms without spin, in a cell whose volume the potential had set, and HSE06 was run on the result. A gap lies between a cell's highest filled and lowest empty levels at Γ, so tail and defect states count. The formation energy is from the elements' crystals and O₂ and N₂ molecules, with no correction. The quench is many orders of magnitude faster than any real melt's, and the glass has no hydrogen or pores, so a deposited film may be denser or lighter. This composition may crystallise, unmix or lose nitrogen when it is really melted.", "check_against_measurements": "None of these values has been checked against measurements.", "atoms_in_the_cell": {"N": 7, "O": 45, "Si": 15, "Ti": 3, "Y": 13}, "shows_crystalline_order": false, "formation_energy_ev_per_atom": -3.062, "r2scan_gap_ev": 2.451, "hse06_gap_ev": 3.45, "relaxation": {"converged": true, "steps": 11, "energy_change_ev": -0.236, "largest_force_left_ev_per_angstrom": 0.022}, "structure_from_the_learned_potential": {"cubic_cell_side_angstrom": 10.325, "positions_angstrom": {"N": [[6.529, 6.204, 3.543], [10.231, 4.255, 6.544], [1.676, 1.378, 2.616], [5.695, 7.479, 1.289], [7.837, 4.137, 4.815], [9.366, 1.979, 3.648], [0.863, 8.841, 7.575]], "O": [[8.441, 8.906, 7.689], [3.743, 0.962, 4.418], [2.138, 5.251, 7.577], [5.616, 3.297, 3.533], [1.467, 1.319, 5.395], [0.459, 7.906, 10.273], [4.911, 1.896, 1.113], [8.171, 8.197, 0.134], [9.587, 8.739, 2.251], [7.123, 5.846, 6.915], [2.46, 7.54, 5.589], [5.535, 2.809, 6.591], [9.665, 7.119, 6.239], [1.456, 2.65, 8.038], [7.486, 2.061, 10.288], [2.006, 9.352, 3.868], [3.185, 7.722, 8.117], [2.788, 3.177, 0.541], [0.176, 4.578, 9.352], [7.026, 1.2, 5.096], [7.737, 4.024, 2.098], [6.137, 10.24, 10.306], [6.05, 7.724, 8.889], [5.539, 7.911, 6.324], [10.254, 2.772, 1.114], [4.305, 8.056, 3.679], [8.088, 1.862, 7.438], [10.125, 0.097, 9.575], [3.68, 4.949, 2.339], [3.356, 9.865, 6.78], [3.133, 5.905, 9.966], [9.554, 9.805, 5.507], [9.477, 6.16, 1.498], [1.142, 3.915, 3.133], [6.639, 8.932, 3.619], [7.07, 1.05, 2.361], [3.864, 1.688, 8.962], [2.282, 9.847, 9.7], [4.713, 5.779, 7.602], [1.943, 6.732, 3.194], [7.215, 5.759, 10.21], [9.684, 5.753, 4.25], [5.212, 3.946, 9.929], [3.302, 3.896, 5.197], [5.952, 0.328, 7.333]], "Si": [[6.664, 1.655, 6.661], [2.402, 8.545, 6.919], [5.98, 6.881, 7.451], [2.686, 7.913, 3.952], [5.835, 7.666, 2.955], [9.517, 7.741, 1.014], [4.209, 2.75, 10.153], [6.777, 7.318, 0.025], [9.665, 8.672, 6.697], [6.426, 1.242, 0.901], [0.871, 4.195, 7.952], [0.843, 9.181, 9.283], [3.301, 6.092, 8.405], [2.134, 0.624, 4.052], [0.364, 2.49, 2.685]], "Ti": [[7.427, 2.718, 3.6], [8.839, 5.418, 5.999], [8.239, 5.477, 3.2]], "Y": [[9.739, 1.99, 5.881], [1.4, 1.611, 10.179], [4.438, 9.739, 8.907], [5.552, 4.676, 5.33], [8.62, 4.015, 0.072], [3.493, 2.936, 3.036], [5.575, 5.089, 1.45], [1.507, 5.264, 4.94], [7.979, 0.121, 8.992], [1.824, 5.355, 1.277], [8.556, 10.053, 3.531], [3.26, 2.084, 6.636], [5.301, 9.725, 5.235]]}}, "structure_relaxed_by_dft": {"cubic_cell_side_angstrom": 10.325, "positions_angstrom": {"N": [[6.547, 6.22, 3.497], [10.245, 4.233, 6.529], [1.696, 1.373, 2.606], [5.675, 7.462, 1.27], [7.832, 4.153, 4.817], [9.392, 1.973, 3.684], [0.853, 8.884, 7.556]], "O": [[8.431, 9.018, 7.672], [3.777, 0.939, 4.392], [2.163, 5.215, 7.579], [5.619, 3.293, 3.574], [1.503, 1.274, 5.382], [0.427, 7.879, 10.225], [4.941, 2.048, 1.137], [8.158, 8.176, 0.128], [9.607, 8.721, 2.204], [7.141, 5.832, 6.934], [2.444, 7.529, 5.582], [5.53, 2.825, 6.59], [9.609, 7.096, 6.417], [1.454, 2.624, 8.004], [7.483, 2.13, 10.3], [2.009, 9.334, 3.86], [3.161, 7.712, 8.105], [2.756, 3.202, 0.53], [0.223, 4.556, 9.356], [7.032, 1.2, 5.123], [7.74, 3.992, 2.134], [6.089, 10.323, 0.002], [6.069, 7.725, 8.877], [5.595, 7.904, 6.314], [10.264, 2.761, 1.122], [4.3, 8.015, 3.682], [8.081, 1.852, 7.444], [10.133, 0.096, 9.587], [3.683, 4.947, 2.323], [3.373, 9.845, 6.776], [3.129, 5.952, 9.97], [9.565, 9.754, 5.457], [9.463, 6.123, 1.476], [1.147, 3.909, 3.129], [6.619, 8.952, 3.59], [7.082, 1.097, 2.361], [3.817, 1.648, 9.03], [2.278, 9.806, 9.719], [4.711, 5.789, 7.599], [1.924, 6.718, 3.193], [7.198, 5.737, 10.204], [9.646, 5.867, 4.33], [5.124, 4.0, 9.815], [3.273, 3.864, 5.199], [5.913, 0.357, 7.354]], "Si": [[6.655, 1.666, 6.678], [2.392, 8.544, 6.911], [5.992, 6.866, 7.446], [2.684, 7.89, 3.944], [5.829, 7.681, 2.928], [9.511, 7.702, 0.989], [4.184, 2.796, 10.141], [6.773, 7.297, 0.017], [9.646, 8.691, 6.703], [6.421, 1.322, 0.916], [0.885, 4.175, 7.943], [0.833, 9.169, 9.275], [3.302, 6.084, 8.411], [2.176, 0.605, 4.03], [0.367, 2.474, 2.697]], "Ti": [[7.423, 2.732, 3.629], [8.867, 5.442, 6.025], [8.223, 5.458, 3.243]], "Y": [[9.774, 1.884, 5.893], [1.433, 1.578, 10.22], [4.427, 9.734, 8.93], [5.573, 4.685, 5.303], [8.669, 4.066, 0.102], [3.495, 2.937, 3.027], [5.585, 5.046, 1.415], [1.479, 5.233, 4.917], [7.97, 0.159, 9.044], [1.838, 5.332, 1.254], [8.582, 10.036, 3.475], [3.266, 2.082, 6.616], [5.338, 9.727, 5.238]]}}, "run_times": ["a learned potential's quench at 7 K/ps in LAMMPS, 4 melts to a run, 4 runs (398 to 401 atoms): 3,681 to 4,680 s each on 4 vCPUs (AMD EPYC).", "a learned potential's quench of 6 small cells in LAMMPS (83 atoms): 289 s on 4 vCPUs (AMD EPYC).", "r²SCAN relaxation, 6 runs (78 to 83 atoms): 34 to 93 s each on 16 vCPUs (AMD EPYC, Intel Xeon).", "r²SCAN single point, 6 runs (78 to 83 atoms): 7 to 11 s each on 16 vCPUs (AMD EPYC, Intel Xeon).", "HSE06 single point, 6 runs (78 to 83 atoms): 17 to 22 s each on 16 vCPUs (AMD EPYC)."]}